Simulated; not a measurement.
{"formula": "Ba3Rh2Al3", "space_group": "Pnma", "property": "Bader charges", "method": {"name": "r²SCAN, with Bader's analysis of the density", "program": "our DFT code", "known_error": "In our tests on over 100 crystals, our DFT code's and VASP's mean charges of an element differed by 0.01 e in the median, and by about 0.3 e at most, in perchlorates, where our DFT code's match a calculation with all the electrons."}, "notes": ["Sites are numbered by element in the order of the structure's list, and are given only where an element's atoms differ by 0.05 e or more.", "A Bader charge is not an oxidation state: in a salt it's usually smaller, and in an alloy it also counts how the atoms share the space.", "Our own script averages the atoms' charges, and gives any maximum of the density on a bond between two like atoms of a non-metal or metalloid to those atoms.", "Electrons between the atoms, as in an electride, count as an atom's unless the density has a maximum there."], "caution": "The crystal's structure or ground state is in some doubt; see the notes after the results.", "structure": {"cell": {"a": 8.509, "b": 15.504, "c": 6.457}, "sites": [["Ba", "4c", 0.2112, 0.25, 0.0195], ["Ba", "8d", 0.0431, 0.1093, 0.5783], ["Rh", "8d", 0.1404, 0.591, 0.8532], ["Al", "4c", 0.3483, 0.25, 0.4835], ["Al", "8d", 0.1394, 0.0342, 0.094]], "relaxed_in": "r²SCAN", "starting_structure": "a guess, made by putting other elements into a known structure and scaling its cell"}, "values": {"mean_charges_e": {"Ba": 1.01, "Rh": -2.45, "Al": 0.62}, "charges_of_unlike_sites_e": {"Ba1": 0.93, "Ba2": 1.05, "Al1": -0.06, "Al2": 0.97}, "mean_basin_volumes_Å3": {"Ba": 28.6, "Rh": 34.5, "Al": 19.4}}, "ground_state": {"method": "r²SCAN", "program": "our DFT code", "energy_above_hull_meV_per_atom": 241, "magnetic_order": "none"}, "notes_on_the_results": {"notes": ["The remaining notes are on the crystal's structure and ground state.", "The crystal's relaxation moved far from the starting structure."]}, "run_times": {"this_property": ["Our DFT code, r²SCAN single point with Bader charges (32 atoms, 120 k-points): 40 s on 16 vCPUs (Intel Xeon)."]}}